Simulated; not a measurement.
{"series": "Reactions with HCOOH in the gas: protolysis, by its H–HCOO, at a precursor's I", "what_changes": "the precursor, which may be a fragment of one or the product of its earlier exchanges, and may never have been made", "about": "These values are gathered from the members' own records, and the series may have further members that aren't given here. A pair of members is compared in the methods that have both. The methods disagree on it if two put it in opposite orders, each by more than any stated margin, and it's otherwise too close to tell if one is within that margin. Signs are counted likewise. A percentage is null where the mean size is within the margin. Agreement between methods doesn't show that they're right.", "quantities": [{"quantity": "the reaction's enthalpy at 298 K, in kJ/mol", "methods_and_checks": ["Single points in def2-TZVPD in PySCF, on ωB97X-D3(BJ) structures (or in a few cases ωB97X-V's) that the learned potential OrbMol-v2 proposed, with harmonic thermal terms. Each is one reaction of free molecules in the gas, which was listed by rule, and the pair may react faster in another way. Against measurements on small molecules, ωB97M-V missed three of our five marks. Its reaction enthalpies are off by 7 kJ/mol on average (8%) in 27 cases with no transition metal, which passed, and by 20 (24%) in 14 with one, which missed. Its 16 rates of abstraction are off threefold on average, which passed. Its 12 other rates are off twentyfold, and their changes between like cases by 106%, which missed. The worst are its only two of transition metals: Ti(NMe2)4 with NH3 is ten million times too slow, for no known reason, and Fe(CO)4 with H2, which changes spin, 20,000 times too fast. Its 20 activation energies are off by 7 kJ/mol (42%), which missed. In that order CCSD(T), which lacks that Ti case, is off by 6%, 16%, elevenfold, eightfold and 21%. Four more cases have no calculated rate. Nearly all the rates are of silanes and germanes, and none is of Mo, W, Ru, Rh or Ir, nor of an exchange between centres, a silylation, an addition to an oxo or a transfer of O."], "members": [{"member": "CuI + HCOOH → Cu(HCOO) + HI", "ωB97M-V": 82.7, "PW6B95-D3(BJ)": 87.2, "PBE0-D3(BJ)": 93.4, "r²SCAN-D4": 83.7}, {"member": "HfI4 + HCOOH → Hf(HCOO)I3 + HI", "note": "Its own record has doubts.", "ωB97M-V": -18.9, "PW6B95-D3(BJ)": -6.5, "PBE0-D3(BJ)": -2.0, "r²SCAN-D4": -13.4}, {"member": "MoI4 + HCOOH → Mo(HCOO)I3 + HI (MoI4 as a triplet) (Mo(HCOO)I3 as a triplet)", "ωB97M-V": 20.8, "PW6B95-D3(BJ)": 37.7, "PBE0-D3(BJ)": 40.8, "r²SCAN-D4": 28.8}, {"member": "MoO2I2 + HCOOH → MoO2(HCOO)I + HI", "ωB97M-V": 19.2, "PW6B95-D3(BJ)": 33.1, "PBE0-D3(BJ)": 36.6, "r²SCAN-D4": 25.6}, {"member": "NbI5 + HCOOH → Nb(HCOO)I4 + HI", "note": "Its own record has doubts.", "ωB97M-V": -17.4, "PW6B95-D3(BJ)": -1.7, "PBE0-D3(BJ)": 4.0, "r²SCAN-D4": -17.0}, {"member": "SiH2I2 + HCOOH → SiH2IOCHO + HI", "ωB97M-V": -9.9, "PW6B95-D3(BJ)": -3.2, "PBE0-D3(BJ)": 4.3, "r²SCAN-D4": -5.7}, {"member": "TaI5 + HCOOH → Ta(HCOO)I4 + HI", "ωB97M-V": -33.3, "PW6B95-D3(BJ)": -16.7, "PBE0-D3(BJ)": -10.7, "r²SCAN-D4": -29.9}, {"member": "TiI4 + HCOOH → Ti(HCOO)I3 + HI", "note": "Its own record has doubts.", "ωB97M-V": 9.1, "PBE0-D3(BJ)": 23.6, "r²SCAN-D4": 12.3}], "agreement": {"margin": 4.0, "all methods": {"on_each_member's_sign": {"agree": 5, "disagree": 1, "too_close_to_tell": 2}, "on_each_pair's_order": {"agree": 24, "disagree": 0, "too_close_to_tell": 4}}, "PBE0-D3(BJ) against ωB97M-V": {"on_each_member's_sign": {"agree": 5, "disagree": 1, "too_close_to_tell": 2}, "on_each_pair's_order": {"agree": 25, "disagree": 0, "too_close_to_tell": 3}, "mean_difference": 17.2, "mean_absolute_difference_as_percent_of_the_mean_size": 65.2, "mean_absolute_difference_in_changes_between_members_as_percent_of_their_mean_size": 12.0}, "r²SCAN-D4 against ωB97M-V": {"on_each_member's_sign": {"agree": 8, "disagree": 0}, "on_each_pair's_order": {"agree": 26, "disagree": 0, "too_close_to_tell": 2}, "mean_difference": 4.01, "mean_absolute_difference_as_percent_of_the_mean_size": 15.2, "mean_absolute_difference_in_changes_between_members_as_percent_of_their_mean_size": 7.7}, "PW6B95-D3(BJ) against ωB97M-V": {"on_each_member's_sign": {"agree": 5, "disagree": 0, "too_close_to_tell": 2}, "on_each_pair's_order": {"agree": 17, "disagree": 0, "too_close_to_tell": 4}, "mean_difference": 12.4, "mean_absolute_difference_as_percent_of_the_mean_size": 42.9, "mean_absolute_difference_in_changes_between_members_as_percent_of_their_mean_size": 13.0}}}, {"quantity": "the enthalpy of the fastest path's highest saddle over the free reactants at 298 K, in kJ/mol", "methods_and_checks": ["Single points in def2-TZVPD in PySCF, on ωB97X-D3(BJ) structures (or in a few cases ωB97X-V's) that the learned potential OrbMol-v2 proposed, with harmonic thermal terms. Each is one reaction of free molecules in the gas, which was listed by rule, and the pair may react faster in another way. Against measurements on small molecules, ωB97M-V missed three of our five marks. Its reaction enthalpies are off by 7 kJ/mol on average (8%) in 27 cases with no transition metal, which passed, and by 20 (24%) in 14 with one, which missed. Its 16 rates of abstraction are off threefold on average, which passed. Its 12 other rates are off twentyfold, and their changes between like cases by 106%, which missed. The worst are its only two of transition metals: Ti(NMe2)4 with NH3 is ten million times too slow, for no known reason, and Fe(CO)4 with H2, which changes spin, 20,000 times too fast. Its 20 activation energies are off by 7 kJ/mol (42%), which missed. In that order CCSD(T), which lacks that Ti case, is off by 6%, 16%, elevenfold, eightfold and 21%. Four more cases have no calculated rate. Nearly all the rates are of silanes and germanes, and none is of Mo, W, Ru, Rh or Ir, nor of an exchange between centres, a silylation, an addition to an oxo or a transfer of O."], "members": [{"member": "MoI4 + HCOOH → Mo(HCOO)I3 + HI (MoI4 as a triplet) (Mo(HCOO)I3 as a triplet)", "ωB97M-V": 29.1, "PW6B95-D3(BJ)": 38.2, "PBE0-D3(BJ)": 34.5, "r²SCAN-D4": 36.1}, {"member": "MoO2I2 + HCOOH → MoO2(HCOO)I + HI", "ωB97M-V": 46.0, "PW6B95-D3(BJ)": 51.2, "PBE0-D3(BJ)": 47.9, "r²SCAN-D4": 41.3}, {"member": "SiH2I2 + HCOOH → SiH2IOCHO + HI", "ωB97M-V": 61.4, "PW6B95-D3(BJ)": 61.6, "PBE0-D3(BJ)": 56.1, "r²SCAN-D4": 53.5}, {"member": "TiI4 + HCOOH → Ti(HCOO)I3 + HI", "note": "Its own record has doubts.", "ωB97M-V": 24.7, "PBE0-D3(BJ)": 21.6, "r²SCAN-D4": 21.4}], "agreement": {"margin": 4.0, "all methods": {"on_each_member's_sign": {"agree": 4, "disagree": 0}, "on_each_pair's_order": {"agree": 6, "disagree": 0}}, "PBE0-D3(BJ) against ωB97M-V": {"on_each_member's_sign": {"agree": 4, "disagree": 0}, "on_each_pair's_order": {"agree": 6, "disagree": 0}, "mean_difference": -0.275, "mean_absolute_difference_as_percent_of_the_mean_size": 9.7, "mean_absolute_difference_in_changes_between_members_as_percent_of_their_mean_size": 29.2}, "r²SCAN-D4 against ωB97M-V": {"on_each_member's_sign": {"agree": 4, "disagree": 0}, "on_each_pair's_order": {"agree": 6, "disagree": 0}, "mean_difference": -2.23, "mean_absolute_difference_as_percent_of_the_mean_size": 14.2, "mean_absolute_difference_in_changes_between_members_as_percent_of_their_mean_size": 36.3}, "PW6B95-D3(BJ) against ωB97M-V": {"on_each_member's_sign": {"agree": 3, "disagree": 0}, "on_each_pair's_order": {"agree": 3, "disagree": 0}, "mean_difference": 4.83, "mean_absolute_difference_as_percent_of_the_mean_size": 10.6, "mean_absolute_difference_in_changes_between_members_as_percent_of_their_mean_size": 27.6}}}]}